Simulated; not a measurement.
{"series": "The 180° wall on (11-20), the armchair inversion boundary, in AlN with about 75% of its Al replaced, in arrangement 1", "what_changes": "the guests", "about": "These values are gathered from the members' own records, and the series may have further members that aren't given here. A pair of members is compared in the methods that have both. The methods disagree on it if two put it in opposite orders, each by more than any stated margin, and it's otherwise too close to tell if one is within that margin. Signs are counted likewise. A percentage is null where the mean size is within the margin. Agreement between methods doesn't show that they're right.", "quantities": [{"quantity": "the wall's energy, in mJ/m²", "methods_and_checks": ["Plane-wave PAW DFT at 0 K in the DFT code. The structures are r²SCAN+rVV10's, and the other methods are single points on those, scaled to their own lattices. No directly measured wall energy was found to check these against."], "members": [{"member": "Ga", "r²SCAN+rVV10": 378.0, "r²SCAN": 360.0, "PBEsol": 356.0, "LDA": 381.0, "HSE06": 354.0}, {"member": "In", "r²SCAN+rVV10": 281.0, "r²SCAN": 265.0, "PBEsol": 258.0, "LDA": 279.0, "HSE06": 256.0}], "agreement": {"margin": 10.0, "all methods": {"on_each_member's_sign": {"agree": 2, "disagree": 0}, "on_each_pair's_order": {"agree": 1, "disagree": 0}}, "r²SCAN against r²SCAN+rVV10": {"on_each_member's_sign": {"agree": 2, "disagree": 0}, "on_each_pair's_order": {"agree": 1, "disagree": 0}, "mean_difference": -17.0, "mean_absolute_difference_as_percent_of_the_mean_size": 5.2, "mean_absolute_difference_in_changes_between_members_as_percent_of_their_mean_size": 2.1}, "PBEsol against r²SCAN+rVV10": {"on_each_member's_sign": {"agree": 2, "disagree": 0}, "on_each_pair's_order": {"agree": 1, "disagree": 0}, "mean_difference": -22.5, "mean_absolute_difference_as_percent_of_the_mean_size": 6.8, "mean_absolute_difference_in_changes_between_members_as_percent_of_their_mean_size": 1.0}, "LDA against r²SCAN+rVV10": {"on_each_member's_sign": {"agree": 2, "disagree": 0}, "on_each_pair's_order": {"agree": 1, "disagree": 0}, "mean_difference": 0.5, "mean_absolute_difference_as_percent_of_the_mean_size": 0.8, "mean_absolute_difference_in_changes_between_members_as_percent_of_their_mean_size": 5.2}, "HSE06 against r²SCAN+rVV10": {"on_each_member's_sign": {"agree": 2, "disagree": 0}, "on_each_pair's_order": {"agree": 1, "disagree": 0}, "mean_difference": -24.5, "mean_absolute_difference_as_percent_of_the_mean_size": 7.4, "mean_absolute_difference_in_changes_between_members_as_percent_of_their_mean_size": 1.0}}}, {"quantity": "the mean barrier to one step of the wall, in mJ/m²", "methods_and_checks": ["Plane-wave PAW DFT at 0 K in the DFT code. The structures are r²SCAN+rVV10's, and the other methods are single points on those, scaled to their own lattices. These barriers are for a periodic cell, and none has been checked against a measurement. In AlN eight defects' effects on one changed by 100% of their mean size, on average, in a cell of twice the area. The wall was held flat, so that all the rows of atoms in one plane reverse together. A wall that moves row by row meets lower barriers."], "members": [{"member": "Ga", "r²SCAN+rVV10": 340.0, "r²SCAN": 341.0, "PBEsol": 317.0, "LDA": 334.0, "HSE06": 342.0}, {"member": "In", "r²SCAN+rVV10": 269.0, "r²SCAN": 270.0, "PBEsol": 253.0, "LDA": 267.0, "HSE06": 275.0}], "agreement": {"margin": 10.0, "all methods": {"on_each_member's_sign": {"agree": 2, "disagree": 0}, "on_each_pair's_order": {"agree": 1, "disagree": 0}}, "r²SCAN against r²SCAN+rVV10": {"on_each_member's_sign": {"agree": 2, "disagree": 0}, "on_each_pair's_order": {"agree": 1, "disagree": 0}, "mean_difference": 1.0, "mean_absolute_difference_as_percent_of_the_mean_size": 0.3, "mean_absolute_difference_in_changes_between_members_as_percent_of_their_mean_size": 0.0}, "PBEsol against r²SCAN+rVV10": {"on_each_member's_sign": {"agree": 2, "disagree": 0}, "on_each_pair's_order": {"agree": 1, "disagree": 0}, "mean_difference": -19.5, "mean_absolute_difference_as_percent_of_the_mean_size": 6.4, "mean_absolute_difference_in_changes_between_members_as_percent_of_their_mean_size": 9.9}, "LDA against r²SCAN+rVV10": {"on_each_member's_sign": {"agree": 2, "disagree": 0}, "on_each_pair's_order": {"agree": 1, "disagree": 0}, "mean_difference": -4.0, "mean_absolute_difference_as_percent_of_the_mean_size": 1.3, "mean_absolute_difference_in_changes_between_members_as_percent_of_their_mean_size": 5.6}, "HSE06 against r²SCAN+rVV10": {"on_each_member's_sign": {"agree": 2, "disagree": 0}, "on_each_pair's_order": {"agree": 1, "disagree": 0}, "mean_difference": 4.0, "mean_absolute_difference_as_percent_of_the_mean_size": 1.3, "mean_absolute_difference_in_changes_between_members_as_percent_of_their_mean_size": 5.6}}}]}